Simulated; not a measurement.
{"formula": "PtCu2Al6", "space_group": "Immm", "property": "Bader charges", "method": {"name": "r²SCAN, with Bader's analysis of the density", "program": "our DFT code", "known_error": "In our tests on over 100 crystals, our DFT code's and VASP's mean charges of an element differed by 0.01 e in the median, and by about 0.3 e at most, in perchlorates, where our DFT code's match a calculation with all the electrons."}, "notes": ["Sites are numbered by element in the order of the structure's list, and are given only where an element's atoms differ by 0.05 e or more.", "A Bader charge is not an oxidation state: in a salt it's usually smaller, and in an alloy it also counts how the atoms share the space.", "Our own script averages the atoms' charges, and gives any maximum of the density on a bond between two like atoms of a non-metal or metalloid to those atoms.", "Electrons between the atoms, as in an electride, count as an atom's unless the density has a maximum there.", "The values leave out spin–orbit coupling."], "values": {"mean_charges_e": {"Pt": -4.15, "Cu": -2.95, "Al": 1.67}, "charges_of_unlike_sites_e": {"Al1": 1.76, "Al2": 1.63}, "mean_basin_volumes_Å3": {"Pt": 38.0, "Cu": 28.1, "Al": 8.7}}, "structure": {"cell": {"a": 4.094, "b": 5.803, "c": 12.313}, "sites": [["Pt", "2a", 0, 0, 0], ["Cu", "4i", 0, 0, 0.3322], ["Al", "4h", 0, 0.2426, 0.5], ["Al", "8l", 0, 0.2534, 0.1686]], "relaxed_in": "r²SCAN", "starting_structure": "a guess, made by putting other elements into another crystal's structure, and relaxing or resizing it with learned potentials"}, "ground_state": {"method": "r²SCAN", "program": "our DFT code", "energy_above_hull_meV_per_atom": 0, "magnetic_order": "none"}, "run_times": {"this_property": ["Our DFT code, r²SCAN single point with Bader charges (9 atoms, 576 k-points): 22 s on 4 vCPUs (AMD EPYC)."]}}